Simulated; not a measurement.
{"material": "amorphous Si₅₁Sr₂₃Sc₂₀Ti₆ oxynitride with 14% N", "family": "silicate, aluminate and oxynitride glasses", "design": {"Al": 0, "Mg": 0, "Sr": 23, "La": 0, "Y": 0, "Sc": 20, "Ta": 0, "Ti": 6, "nitrogen": 14}, "nominal_atomic_percent": {"Si": 19.92, "Sr": 8.98, "Sc": 7.81, "Ti": 2.34, "O": 52.42, "N": 8.53}, "method": "One small cell of this glass, which a learned potential quenched from the melt. r²SCAN in the DFT code relaxed the atoms without spin, in a cell whose volume the potential had set, and HSE06 was run on the result. A gap lies between a cell's highest filled and lowest empty levels at Γ, so tail and defect states count. The formation energy is from the elements' crystals and O₂ and N₂ molecules, with no correction. The quench is many orders of magnitude faster than any real melt's, and the glass has no hydrogen or pores, so a deposited film may be denser or lighter. This composition may crystallise, unmix or lose nitrogen when it is really melted.", "check_against_measurements": "None of these values has been checked against measurements.", "atoms_in_the_cell": {"N": 7, "O": 43, "Sc": 7, "Si": 16, "Sr": 7, "Ti": 2}, "shows_crystalline_order": false, "formation_energy_ev_per_atom": -2.934, "r2scan_gap_ev": 2.73, "hse06_gap_ev": 3.87, "relaxation": {"converged": true, "steps": 8, "energy_change_ev": -0.174, "largest_force_left_ev_per_angstrom": 0.03}, "structure_from_the_learned_potential": {"cubic_cell_side_angstrom": 10.433, "positions_angstrom": {"N": [[8.802, 7.644, 5.273], [2.98, 9.936, 10.031], [0.275, 9.851, 0.885], [3.354, 9.096, 5.345], [5.434, 8.816, 10.239], [2.634, 4.236, 7.04], [1.674, 1.935, 0.958]], "O": [[10.119, 9.28, 3.389], [4.267, 8.635, 7.798], [5.746, 10.271, 5.96], [3.002, 1.066, 6.834], [3.965, 3.55, 4.73], [9.472, 4.897, 5.788], [9.26, 5.066, 10.218], [1.928, 8.321, 2.355], [7.044, 3.245, 2.487], [9.671, 4.042, 2.862], [5.004, 2.753, 7.004], [0.838, 0.785, 9.002], [5.026, 5.316, 6.661], [7.074, 1.928, 0.193], [7.42, 6.014, 6.924], [7.923, 9.995, 9.409], [1.185, 6.285, 10.213], [8.262, 2.775, 4.798], [9.926, 6.616, 7.629], [0.068, 2.562, 6.165], [0.774, 8.55, 8.966], [1.048, 7.819, 5.077], [8.281, 3.006, 7.503], [9.57, 2.205, 10.289], [6.484, 4.348, 0.057], [3.794, 6.703, 0.735], [3.812, 0.283, 2.074], [5.057, 0.554, 8.576], [4.696, 2.765, 1.348], [3.423, 2.424, 9.076], [6.439, 5.766, 4.34], [10.074, 9.999, 5.929], [4.539, 7.918, 3.074], [7.542, 9.356, 1.414], [2.037, 4.934, 1.753], [2.981, 6.133, 4.579], [5.753, 7.727, 5.898], [1.056, 3.462, 9.152], [7.736, 7.426, 9.889], [1.607, 1.404, 4.181], [3.255, 4.896, 9.61], [9.101, 1.512, 2.58], [9.95, 7.203, 1.669]], "Sc": [[3.903, 8.693, 1.366], [9.759, 7.064, 9.557], [1.138, 0.915, 6.05], [8.223, 3.548, 9.5], [8.555, 0.569, 0.689], [10.406, 5.235, 1.376], [0.661, 0.93, 2.54]], "Si": [[7.127, 8.87, 10.321], [9.086, 3.336, 6.13], [8.948, 6.379, 6.361], [4.775, 9.004, 6.207], [10.103, 8.646, 4.986], [0.718, 2.108, 9.989], [0.33, 8.557, 2.013], [4.113, 3.99, 6.274], [1.237, 9.814, 9.828], [6.266, 3.048, 1.022], [6.172, 6.156, 5.854], [2.55, 5.743, 0.421], [8.515, 2.936, 3.175], [4.415, 9.572, 9.153], [4.132, 1.641, 7.801], [2.547, 3.8, 8.625]], "Sr": [[1.964, 7.078, 7.236], [1.404, 4.185, 4.618], [4.553, 5.143, 2.936], [7.82, 0.371, 7.125], [5.6, 6.245, 9.257], [7.078, 8.042, 3.487], [4.122, 1.076, 4.399]], "Ti": [[3.415, 1.398, 0.719], [2.851, 7.842, 4.091]]}}, "structure_relaxed_by_dft": {"cubic_cell_side_angstrom": 10.433, "positions_angstrom": {"N": [[8.782, 7.677, 5.244], [2.971, 9.942, 10.045], [0.28, 9.844, 0.875], [3.34, 9.038, 5.391], [5.445, 8.838, 10.276], [2.641, 4.234, 7.032], [1.666, 1.905, 0.956]], "O": [[10.149, 9.302, 3.368], [4.292, 8.592, 7.845], [5.733, 10.241, 6.002], [3.001, 1.024, 6.834], [3.97, 3.546, 4.731], [9.486, 4.925, 5.766], [9.25, 5.101, 10.198], [1.932, 8.284, 2.353], [7.057, 3.257, 2.472], [9.677, 4.057, 2.866], [4.985, 2.72, 7.004], [0.831, 0.789, 8.994], [5.054, 5.286, 6.656], [7.114, 1.94, 0.195], [7.435, 6.014, 6.907], [7.923, 10.025, 9.409], [1.166, 6.295, 10.221], [8.249, 2.804, 4.8], [9.923, 6.657, 7.594], [0.041, 2.573, 6.178], [0.773, 8.577, 8.922], [1.018, 7.744, 5.002], [8.262, 3.071, 7.502], [9.584, 2.236, 10.301], [6.487, 4.351, 0.056], [3.788, 6.71, 0.707], [3.691, 0.276, 2.119], [5.048, 0.553, 8.598], [4.72, 2.722, 1.311], [3.383, 2.405, 9.074], [6.441, 5.76, 4.334], [10.128, 9.981, 5.908], [4.542, 7.906, 3.054], [7.585, 9.356, 1.403], [2.029, 4.962, 1.757], [3.03, 6.132, 4.635], [5.749, 7.698, 5.908], [1.048, 3.474, 9.147], [7.748, 7.455, 9.848], [1.608, 1.38, 4.213], [3.248, 4.883, 9.623], [9.109, 1.521, 2.587], [9.933, 7.205, 1.685]], "Sc": [[3.857, 8.669, 1.396], [9.77, 7.062, 9.517], [1.127, 0.935, 6.092], [8.242, 3.569, 9.516], [8.562, 0.57, 0.688], [10.397, 5.258, 1.38], [0.668, 0.908, 2.568]], "Si": [[7.143, 8.887, 10.317], [9.074, 3.374, 6.128], [8.941, 6.41, 6.331], [4.769, 8.962, 6.237], [10.114, 8.643, 4.949], [0.722, 2.113, 9.97], [0.343, 8.548, 2.003], [4.127, 3.977, 6.277], [1.232, 9.816, 9.823], [6.277, 3.047, 1.012], [6.182, 6.138, 5.847], [2.537, 5.745, 0.414], [8.525, 2.952, 3.175], [4.417, 9.571, 9.18], [4.107, 1.621, 7.811], [2.545, 3.802, 8.619]], "Sr": [[1.967, 7.172, 7.189], [1.421, 4.199, 4.628], [4.54, 5.167, 2.948], [7.83, 0.366, 7.112], [5.585, 6.271, 9.278], [7.079, 8.006, 3.452], [4.13, 1.053, 4.445]], "Ti": [[3.411, 1.353, 0.74], [2.86, 7.814, 4.117]]}}, "run_times": ["a learned potential's quench at 7 K/ps in LAMMPS, 4 melts to a run, 4 runs (400 to 402 atoms): 3,044 to 3,076 s each on 4 vCPUs (AMD EPYC).", "a learned potential's quench of 6 small cells in LAMMPS (82 atoms): 365 s on 4 vCPUs (AMD EPYC).", "r²SCAN relaxation, 6 runs (77 to 82 atoms): 50 to 161 s each on 16 vCPUs (Intel Xeon).", "r²SCAN single point, 6 runs (77 to 82 atoms): 8 to 12 s each on 16 vCPUs (Intel Xeon).", "HSE06 single point, 6 runs (77 to 82 atoms): 19 to 36 s each on 16 vCPUs (AMD EPYC, Intel Xeon)."]}